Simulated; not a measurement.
{"reaction": "IrCl3 + SiH2 → Ir(SiH2Cl)Cl2", "what": "Insertion in the gas: SiH2 inserts into the Ir–Cl bond.", "about": "One reaction of two uncharged molecules in the gas. The first is a precursor for atomic layer or chemical vapour deposition, a fragment of one or the product of its earlier exchanges, and the other a co-reactant, etchant, by-product or radical that it may meet. Such reactions run where doses overlap, and are only analogues of those on a surface. The reaction was listed by rule, so the same pair may react faster in another way, and its molecules may never have been made. Each is taken as a monomer, though some, such as BH3 and many of Al's, dimerise. Formulas show which atoms are joined, and no multiple bonds.", "method": {"program": "PySCF 2.15.1, in Gaussian basis sets with density fitting. Elements beyond Kr have scalar-relativistic core potentials, and lighter ones no relativity.", "search": "The learned potential OrbMol-v2 searched each molecule's shapes, conformers and spins. It sought the path from random guesses with the bonds half made, and by drawing the free molecules together, and followed each saddle down on both sides. Isomers of one complex are taken to interconvert freely.", "structures": "The lowest few forms of each molecule and the lowest path's saddles were relaxed in ωB97X-D3(BJ), in def2-TZVP with def2-SVP on C and H. So were that path's intermediates, and the reactants' complex and the deepest one where the potential binds them by over 34 kJ/mol, in one whole spin. That functional also gave the harmonic vibrations (by finite differences), the dipoles, the Mayer bond orders and the Hirshfeld charges, whose free atoms are spherical, spin-restricted Hartree–Fock ones.", "energies": "Single points on those structures in def2-TZVPD, with no counterpoise correction. ωB97M-V is the main method, and each molecule has the spin that is lowest in it. Open shells are unrestricted, and so is a singlet saddle, pair's complex or molecule with a partly filled d shell, where ωB97X-D3(BJ) finds that lower. Those states were tested for stability only in that functional, from which the others start. The d⁰ molecules of Cr, Ru and Os were tested too, unless a doubt says otherwise, but are taken as open shells only where all four functionals prefer that by 8 kJ/mol or more, since exact exchange favours it. Other singlet molecules are restricted and untested. r²SCAN has no exact exchange, and usually puts barriers too low. Spin–orbit coupling is left out, but for the levels of free O, OH and halogen atoms, which are from separate first-order PBE0 runs in our DFT code.", "CCSD(T)": "On restricted Hartree–Fock orbitals with a frozen core, in def2-TZVPP, plus MP2's change on going to def2-QZVPP. It isn't extrapolated to a complete basis. Transition metals' outer s and p shells, and the d shells of Ga to Br and In to I, are correlated in these valence bases with no counterpoise correction, which overbinds their saddles and complexes (by up to 26 kJ/mol, or 39%, in a few tests in MP2).", "thermal_terms": "Ideal gases at 1 bar, of rigid rotors with unscaled harmonic vibrations, each in one conformer. The entropy of modes under about 100 cm⁻¹ is damped by Grimme's formula. All the methods share these terms.", "rates": "Transition-state theory from the free reactants over each saddle, with Eckart's tunnelling. That is in series with their meeting, as hard spheres 5 Å across, and with the products' parting, by detailed balance with such a meeting (or for a single product, with its falling apart at kT/h). They're forward rates, in the limit of high pressure, with any complex in a steady state. An error of 10 kJ/mol changes one eightfold at 300 °C. The shared entropies' error can be tenfold too, and isn't in the spread."}, "known_errors": ["Against measurements on small molecules, ωB97M-V missed three of our five marks. Its reaction enthalpies are off by 7 kJ/mol on average (8%) in 27 cases with no transition metal, which passed, and by 20 (24%) in 14 with one, which missed. Its 16 rates of abstraction are off threefold on average, which passed. Its 12 other rates are off twentyfold, and their changes between like cases by 106%, which missed. The worst are its only two of transition metals: Ti(NMe2)4 with NH3 is ten million times too slow, for no known reason, and Fe(CO)4 with H2, which changes spin, 20,000 times too fast. Its 20 activation energies are off by 7 kJ/mol (42%), which missed. In that order CCSD(T), which lacks that Ti case, is off by 6%, 16%, elevenfold, eightfold and 21%. Four more cases have no calculated rate. Nearly all the rates are of silanes and germanes, and none is of Mo, W, Ru, Rh or Ir, nor of an exchange between centres, a silylation, an addition to an oxo or a transfer of O.", "In 47 random cases with a rate, most of them small, a separate search from other random starts gave one over ten times higher in 1 (2%), by 300,000 times, and over ten times lower in 2.", "DFT refines only the potential's lowest saddle for a stage, unless that fails. "], "molecules": {"IrCl3": {"spin": "triplet", "other_spins_over_it_kJ_mol": {"singlet": {"ωB97M-V": 14.1, "PW6B95-D3(BJ)": 18.3, "PBE0-D3(BJ)": 24.4, "r²SCAN-D4": 32.8}}, "reacting_bonds": ["Ir–Cl 2.18 Å, order 1.14"], "charges_e": ["Ir +0.28"], "dipole_D": 1.08, "symmetry_number": 2}, "SiH2": {"spin": "singlet", "dipole_D": 0.27, "symmetry_number": 2}, "Ir(SiH2Cl)Cl2": {"spin": "triplet", "other_spins_over_it_kJ_mol": {"singlet, as one determinant that mixes spins (⟨S²⟩ is 0.86 in ωB97M-V), so the pure spin's gap can be twice this": {"ωB97M-V": 21.5, "PW6B95-D3(BJ)": 18.3, "PBE0-D3(BJ)": 20.3, "r²SCAN-D4": 22.6}}, "reacting_bonds": ["Ir–Si 2.32 Å, order 1.01", "Si–Cl 2.05 Å, order 1.16"], "charges_e": ["Ir +0.16", "Si +0.27"], "dipole_D": 0.96, "symmetry_number": 1}}, "the_parted_bond_in_the_product": "Ir–Cl 3.55 Å, order 0.04", "reaction_enthalpy_at_298_K_kJ_mol": {"ωB97M-V": -409.1, "PW6B95-D3(BJ)": -411.7, "PBE0-D3(BJ)": -420.8, "r²SCAN-D4": -424.7, "CCSD(T)": -405.1, "range": "19.6 kJ/mol, 5% of their mean size", "signs": "agree"}, "of_which_zero_point_kJ_mol": 18.1, "reaction_entropy_at_298_K_J_mol_K": -148.9, "ωB97M-V_reaction_free_energy_at_1_bar_kJ_mol": {"100 °C": -353.0, "200 °C": -337.4, "300 °C": -321.7, "400 °C": -306.2}, "paths": [{"whole_spin": "triplet", "tries": 64, "path": "The lowest found. A lower one may exist.", "stages": [{"no_barrier": "On the potential the free reactants can fall together into the product with no barrier. ωB97X-D3(BJ) single points at 23 places on that approach, from -3 to -451 kJ/mol over those molecules in their lowest spins, show none over 4 kJ/mol, though one between two of them wouldn't show, and that functional and basis tend to bind more than ωB97M-V does."}], "lowest_complexes_found": [{"what": "the reactants' complex", "enthalpy_over_the_free_reactants_at_298_K_kJ_mol": {"ωB97M-V": -275.2, "PW6B95-D3(BJ)": -285.3, "PBE0-D3(BJ)": -297.7, "r²SCAN-D4": -311.4, "range": "36.2 kJ/mol, 12% of their mean size", "signs": "agree"}, "entropy_at_298_K_J_mol_K": -150.6, "parting": ["Ir–Cl 2.26 Å, order 0.90"], "forming": ["Ir–Si 2.15 Å, order 1.53", "Si–Cl 3.15 Å, order 0.12"], "other_bonds_between_the_two": ["Cl–Si 3.15 Å, order 0.12"], "charge_on_the_first_reactants_atoms_e": -0.35, "spin_on_them": 1.9}]}], "rates": {"no_saddle": "The methods enter only by the reaction's free energy, so their agreement says nothing of the rate's error.", "°C": [100, 200, 300, 400], "log10_rate_constant_cm3_per_molecule_and_s": {"hard spheres": [-9.4, -9.3, -9.3, -9.2]}, "ωB97M-V_log10_chance_per_collision": [0.0, 0.0, 0.0, 0.0], "ωB97M-V_limited_at_300_°C_by": "the reactants' meeting, so this is only a ceiling, and the need to line up can make the real rate far lower"}, "doubts": ["A single product has to lose its energy in collisions, so at a reactor's low pressure the rate can be far lower, or the product may fall apart in another way.", "An open 5d shell has strong spin–orbit coupling, which is left out, and can move these energies by tens of kJ/mol.", "Some of these results are doubtful; see the notes after them."], "notes_on_the_results": {"doubts": ["CCSD(T) is unsure for Ir(SiH2Cl)Cl2, whose T1 diagnostic is 0.068."]}, "run_times": ["search over shapes, conformers and spins, with the learned potential OrbMol-v2, 3 runs (3 to 7 atoms): 13 to 34 s each on 4 vCPUs (AMD EPYC, Intel Xeon).", "ωB97X-D3(BJ) relaxations and vibrations, and single points in four functionals, in PySCF, 2 runs (4 to 7 atoms): 2,136 to 3,849 s each on 16 vCPUs (AMD EPYC, Intel Xeon).", "ωB97X-D3(BJ) relaxations and vibrations, and single points in four functionals, in PySCF (3 atoms): 13 s on 4 vCPUs (AMD EPYC).", "search for a reaction's path, with the learned potential OrbMol-v2 (7 atoms): 74 s on 16 vCPUs (Intel Xeon).", "ωB97X-D3(BJ) single points along a path, in PySCF (7 atoms): 1,024 s on 8 vCPUs (AMD EPYC).", "ωB97X-D3(BJ) relaxation of a complex, its vibrations, and single points in four functionals, in PySCF (7 atoms): 477 s on 8 vCPUs (AMD EPYC).", "CCSD(T) in a triple-zeta basis, and MP2 in that and a quadruple-zeta one, in PySCF (4 atoms): 628 s on 8 vCPUs (AMD EPYC).", "CCSD(T) in a triple-zeta basis, and MP2 in that and a quadruple-zeta one, in PySCF (3 atoms): 7 s on 4 vCPUs (AMD EPYC).", "search for forms with a further donor on the metal, with the learned potential OrbMol-v2 (7 atoms): 16 s on 8 vCPUs (Intel Xeon).", "CCSD(T) in a triple-zeta basis, and MP2 in that and a quadruple-zeta one, in PySCF (7 atoms): 2,648 s on 16 vCPUs (AMD EPYC)."]}